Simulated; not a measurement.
{"formula": "La3N2Cl", "space_group": "P6_3/mmc", "property": "Bader charges", "method": {"name": "r²SCAN, with Bader's analysis of the density", "program": "our DFT code", "known_error": "In our tests on over 100 crystals, our DFT code's and VASP's mean charges of an element differed by 0.01 e in the median, and by about 0.3 e at most, in perchlorates, where our DFT code's match a calculation with all the electrons."}, "notes": ["Sites are numbered by element in the order of the structure's list, and are given only where an element's atoms differ by 0.05 e or more.", "A Bader charge is not an oxidation state: in a salt it's usually smaller, and in an alloy it also counts how the atoms share the space.", "Our own script averages the atoms' charges, and gives any maximum of the density on a bond between two like atoms of a non-metal or metalloid to those atoms.", "Electrons between the atoms, as in an electride, count as an atom's unless the density has a maximum there."], "structure": {"cell": {"a": 3.772, "c": 20.507}, "sites": [["La", "2a", 0, 0, 0], ["La", "4f", "1/3", "2/3", 0.1383], ["N", "4f", "1/3", "2/3", 0.5815], ["Cl", "2b", 0, 0, 0.25]], "relaxed_in": "r²SCAN", "starting_structure": "a guess, made by putting other elements into another crystal's structure, and relaxing or resizing it with learned potentials"}, "values": {"mean_charges_e": {"La": 1.51, "N": -1.84, "Cl": -0.86}, "charges_of_unlike_sites_e": {"La1": 1.44, "La2": 1.55}, "mean_basin_volumes_Å3": {"La": 22.2, "N": 16.1, "Cl": 27.5}}, "ground_state": {"method": "r²SCAN", "program": "our DFT code", "energy_above_hull_meV_per_atom": 0, "magnetic_order": "none"}, "run_times": {"this_property": ["Our DFT code, r²SCAN single point with Bader charges (12 atoms, 507 k-points): 33 s on 4 vCPUs (Intel Xeon)."]}}